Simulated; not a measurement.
{"formula": "Na2TiPoO6", "space_group": "R3", "property": "Bader charges", "method": {"name": "r²SCAN, with Bader's analysis of the density", "program": "our DFT code", "known_error": "In our tests on over 100 crystals, our DFT code's and VASP's mean charges of an element differed by 0.01 e in the median, and by about 0.3 e at most, in perchlorates, where our DFT code's match a calculation with all the electrons."}, "notes": ["A Bader charge is not an oxidation state: in a salt it's usually smaller, and in an alloy it also counts how the atoms share the space.", "Our own script averages the atoms' charges, and gives any maximum of the density on a bond between two like atoms of a non-metal or metalloid to those atoms.", "The values leave out spin–orbit coupling.", "The remaining notes are on the crystal's structure and ground state.", "Nearly all the compounds of Po from which the hull is built are copies of like elements' compounds, so a missing competing phase is likelier than usual."], "caution": "The crystal's structure or ground state is in some doubt; see the notes after the results.", "structure": {"cell": {"a": 5.364, "c": 15.758}, "sites": [["Na", "3a", 0, 0, 0], ["Na", "3a", 0, 0, 0.2805], ["Ti", "3a", 0, 0, 0.4859], ["Po", "3a", 0, 0, 0.7954], ["O", "9b", 0.0244, 0.3976, 0.0668], ["O", "9b", 0.0585, 0.7212, 0.5439]], "relaxed_in": "r²SCAN", "starting_structure": "a guess, made by putting other elements into another crystal's structure, with its cell estimated from like compounds, by learned potentials and a fit to DFT's volumes"}, "values": {"mean_charges_e": {"Na": 0.89, "Ti": 2.33, "Po": 2.96, "O": -1.18}, "mean_basin_volumes_Å3": {"Na": 8.4, "Ti": 7.1, "Po": 12.3, "O": 15.8}}, "ground_state": {"method": "r²SCAN", "program": "our DFT code", "energy_above_hull_meV_per_atom": 25, "magnetic_order": "none"}, "notes_on_the_results": {"notes": ["The remaining notes are on the crystal's structure and ground state.", "Spin–orbit coupling narrows the gap in r²SCAN little, if at all. In our tests on such compounds of Pb, Bi or Po, that gap was typically 20 to 30% narrower than HSE06's, which may itself be too wide."]}, "run_times": {"this_property": ["Our DFT code, r²SCAN single point with Bader charges (10 atoms, 320 k-points): 32 s on 4 vCPUs (Intel Xeon)."]}}